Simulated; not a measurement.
{"series": "Diffusion of C along grain boundaries of Ag (fcc)", "what_changes": "the boundary", "about": "These values are gathered from the members' own records, and the series may have further members that aren't given here. A pair of members is compared in the methods that have both. The methods disagree on it if two put it in opposite orders, each by more than any stated margin, and it's otherwise too close to tell if one is within that margin. Signs are counted likewise. A percentage is null where the mean size is within the margin. Agreement between methods doesn't show that they're right.", "quantities": [{"quantity": "activation energy in the easiest direction, in eV", "methods_and_checks": ["r²SCAN forms and saddles in the DFT code, from a learned potential's search, with the other methods as single points on those structures, scaled to their own lattices. They're at 0 K, with one defect in a small periodic cell. Each activation energy counts from the lowest state in its own cell, so a boundary that binds the mover can have a higher one than the crystal and still carry more. H, B, C, N and O were made to travel only as interstitials. This sort missed its lab check, of activation energies in metals. Differences between guests in one metal were off by 0.41 eV, or 148% of their measured size. Differences between metals' self-diffusion were off by 0.50 eV, or 54% of their measured size. Most guests' measurements are of the triple product, which includes segregation, and were compared with the route's top over the guest in the perfect crystal. The median of three of our higher-energy boundaries stood for a polycrystal. Each was taken in its easiest direction, though a real polycrystal needs the harder ones too."], "members": [{"member": "Σ11 (113)[1-10] symmetric tilt boundary", "note": "For C as an interstitial, at the boundary: at its highest point along [1-10] the two sides have sheared by 0.4 Å, which one defect couldn't do to a wide boundary, so that barrier may depend on the cell's width.", "r²SCAN": 0.77, "PBEsol": 0.87, "RPBE": 0.6}, {"member": "Σ9 (221)[1-10] symmetric tilt boundary", "r²SCAN": 0.24, "PBEsol": 0.26, "RPBE": 0.18}, {"member": "Σ5 (310)[001] symmetric tilt boundary", "r²SCAN": 0.47, "PBEsol": 0.5, "RPBE": 0.4}, {"member": "Σ17 (410)[001] symmetric tilt boundary", "r²SCAN": 0.35, "PBEsol": 0.37, "RPBE": 0.31}, {"member": "Σ5 (210)[001] symmetric tilt boundary", "r²SCAN": 0.31, "PBEsol": 0.33, "RPBE": 0.26}], "agreement": {"margin": 0.05, "all methods": {"on_each_member's_sign": {"agree": 5, "disagree": 0}, "on_each_pair's_order": {"agree": 9, "disagree": 0, "too_close_to_tell": 1}}, "PBEsol against r²SCAN": {"on_each_member's_sign": {"agree": 5, "disagree": 0}, "on_each_pair's_order": {"agree": 9, "disagree": 0, "too_close_to_tell": 1}, "mean_difference": 0.038, "mean_absolute_difference_as_percent_of_the_mean_size": 8.9, "mean_absolute_difference_in_changes_between_members_as_percent_of_their_mean_size": 13.9}, "RPBE against r²SCAN": {"on_each_member's_sign": {"agree": 5, "disagree": 0}, "on_each_pair's_order": {"agree": 9, "disagree": 0, "too_close_to_tell": 1}, "mean_difference": -0.078, "mean_absolute_difference_as_percent_of_the_mean_size": 18.2, "mean_absolute_difference_in_changes_between_members_as_percent_of_their_mean_size": 23.0}}}, {"quantity": "segregation energy of the lowest state, in eV (negative where it's bound)", "methods_and_checks": ["r²SCAN forms and saddles in the DFT code, from a learned potential's search, with the other methods as single points on those structures, scaled to their own lattices. They're at 0 K, with one defect in a small periodic cell. Each activation energy counts from the lowest state in its own cell, so a boundary that binds the mover can have a higher one than the crystal and still carry more. H, B, C, N and O were made to travel only as interstitials. This sort missed its lab check, of activation energies in metals. Differences between guests in one metal were off by 0.41 eV, or 148% of their measured size. Differences between metals' self-diffusion were off by 0.50 eV, or 54% of their measured size. Most guests' measurements are of the triple product, which includes segregation, and were compared with the route's top over the guest in the perfect crystal. The median of three of our higher-energy boundaries stood for a polycrystal. Each was taken in its easiest direction, though a real polycrystal needs the harder ones too."], "members": [{"member": "Σ11 (113)[1-10] symmetric tilt boundary", "note": "For C as an interstitial, at the boundary: at its highest point along [1-10] the two sides have sheared by 0.4 Å, which one defect couldn't do to a wide boundary, so that barrier may depend on the cell's width.", "r²SCAN": -0.31, "PBEsol": -0.4, "RPBE": -0.18}, {"member": "Σ9 (221)[1-10] symmetric tilt boundary", "r²SCAN": -0.31, "PBEsol": -0.41, "RPBE": -0.12}, {"member": "Σ5 (310)[001] symmetric tilt boundary", "r²SCAN": -0.55, "PBEsol": -0.61, "RPBE": -0.39}, {"member": "Σ17 (410)[001] symmetric tilt boundary", "r²SCAN": -0.63, "PBEsol": -0.69, "RPBE": -0.47}, {"member": "Σ5 (210)[001] symmetric tilt boundary", "r²SCAN": -0.34, "PBEsol": -0.44, "RPBE": -0.19}], "agreement": {"margin": 0.05, "all methods": {"on_each_member's_sign": {"agree": 5, "disagree": 0}, "on_each_pair's_order": {"agree": 7, "disagree": 0, "too_close_to_tell": 3}}, "PBEsol against r²SCAN": {"on_each_member's_sign": {"agree": 5, "disagree": 0}, "on_each_pair's_order": {"agree": 7, "disagree": 0, "too_close_to_tell": 3}, "mean_difference": -0.082, "mean_absolute_difference_as_percent_of_the_mean_size": 19.2, "mean_absolute_difference_in_changes_between_members_as_percent_of_their_mean_size": 13.6}, "RPBE against r²SCAN": {"on_each_member's_sign": {"agree": 5, "disagree": 0}, "on_each_pair's_order": {"agree": 7, "disagree": 0, "too_close_to_tell": 3}, "mean_difference": 0.158, "mean_absolute_difference_as_percent_of_the_mean_size": 36.9, "mean_absolute_difference_in_changes_between_members_as_percent_of_their_mean_size": 14.8}}}, {"quantity": "activation energy in the easiest direction less the perfect crystal's, in eV", "methods_and_checks": ["r²SCAN forms and saddles in the DFT code, from a learned potential's search, with the other methods as single points on those structures, scaled to their own lattices. They're at 0 K, with one defect in a small periodic cell. Each activation energy counts from the lowest state in its own cell, so a boundary that binds the mover can have a higher one than the crystal and still carry more. H, B, C, N and O were made to travel only as interstitials. This sort missed its lab check, of activation energies in metals. Differences between guests in one metal were off by 0.41 eV, or 148% of their measured size. Differences between metals' self-diffusion were off by 0.50 eV, or 54% of their measured size. Most guests' measurements are of the triple product, which includes segregation, and were compared with the route's top over the guest in the perfect crystal. The median of three of our higher-energy boundaries stood for a polycrystal. Each was taken in its easiest direction, though a real polycrystal needs the harder ones too."], "members": [{"member": "Σ11 (113)[1-10] symmetric tilt boundary", "note": "For C as an interstitial, at the boundary: at its highest point along [1-10] the two sides have sheared by 0.4 Å, which one defect couldn't do to a wide boundary, so that barrier may depend on the cell's width.", "r²SCAN": -0.08, "PBEsol": -0.07, "RPBE": -0.11}, {"member": "Σ9 (221)[1-10] symmetric tilt boundary", "r²SCAN": -0.61, "PBEsol": -0.68, "RPBE": -0.53}, {"member": "Σ5 (310)[001] symmetric tilt boundary", "r²SCAN": -0.38, "PBEsol": -0.43, "RPBE": -0.31}, {"member": "Σ17 (410)[001] symmetric tilt boundary", "r²SCAN": -0.5, "PBEsol": -0.57, "RPBE": -0.4}, {"member": "Σ5 (210)[001] symmetric tilt boundary", "r²SCAN": -0.53, "PBEsol": -0.6, "RPBE": -0.45}], "agreement": {"margin": 0.05, "all methods": {"on_each_member's_sign": {"agree": 5, "disagree": 0}, "on_each_pair's_order": {"agree": 9, "disagree": 0, "too_close_to_tell": 1}}, "PBEsol against r²SCAN": {"on_each_member's_sign": {"agree": 5, "disagree": 0}, "on_each_pair's_order": {"agree": 9, "disagree": 0, "too_close_to_tell": 1}, "mean_difference": -0.05, "mean_absolute_difference_as_percent_of_the_mean_size": 12.9, "mean_absolute_difference_in_changes_between_members_as_percent_of_their_mean_size": 14.9}, "RPBE against r²SCAN": {"on_each_member's_sign": {"agree": 5, "disagree": 0}, "on_each_pair's_order": {"agree": 9, "disagree": 0, "too_close_to_tell": 1}, "mean_difference": 0.06, "mean_absolute_difference_as_percent_of_the_mean_size": 17.1, "mean_absolute_difference_in_changes_between_members_as_percent_of_their_mean_size": 22.3}}}, {"quantity": "activation energy of that mover's dilute flux in the easiest direction less the perfect crystal's, in eV (with the segregation energy counted)", "methods_and_checks": ["r²SCAN forms and saddles in the DFT code, from a learned potential's search, with the other methods as single points on those structures, scaled to their own lattices. They're at 0 K, with one defect in a small periodic cell. Each activation energy counts from the lowest state in its own cell, so a boundary that binds the mover can have a higher one than the crystal and still carry more. H, B, C, N and O were made to travel only as interstitials. This sort missed its lab check, of activation energies in metals. Differences between guests in one metal were off by 0.41 eV, or 148% of their measured size. Differences between metals' self-diffusion were off by 0.50 eV, or 54% of their measured size. Most guests' measurements are of the triple product, which includes segregation, and were compared with the route's top over the guest in the perfect crystal. The median of three of our higher-energy boundaries stood for a polycrystal. Each was taken in its easiest direction, though a real polycrystal needs the harder ones too."], "members": [{"member": "Σ11 (113)[1-10] symmetric tilt boundary", "note": "For C as an interstitial, at the boundary: at its highest point along [1-10] the two sides have sheared by 0.4 Å, which one defect couldn't do to a wide boundary, so that barrier may depend on the cell's width.", "r²SCAN": -0.39, "PBEsol": -0.48, "RPBE": -0.29}, {"member": "Σ9 (221)[1-10] symmetric tilt boundary", "r²SCAN": -0.92, "PBEsol": -1.09, "RPBE": -0.65}, {"member": "Σ5 (310)[001] symmetric tilt boundary", "r²SCAN": -0.93, "PBEsol": -1.05, "RPBE": -0.71}, {"member": "Σ17 (410)[001] symmetric tilt boundary", "r²SCAN": -1.13, "PBEsol": -1.26, "RPBE": -0.86}, {"member": "Σ5 (210)[001] symmetric tilt boundary", "r²SCAN": -0.87, "PBEsol": -1.04, "RPBE": -0.64}], "agreement": {"margin": 0.05, "all methods": {"on_each_member's_sign": {"agree": 5, "disagree": 0}, "on_each_pair's_order": {"agree": 7, "disagree": 0, "too_close_to_tell": 3}}, "PBEsol against r²SCAN": {"on_each_member's_sign": {"agree": 5, "disagree": 0}, "on_each_pair's_order": {"agree": 7, "disagree": 0, "too_close_to_tell": 3}, "mean_difference": -0.136, "mean_absolute_difference_as_percent_of_the_mean_size": 16.0, "mean_absolute_difference_in_changes_between_members_as_percent_of_their_mean_size": 13.6}, "RPBE against r²SCAN": {"on_each_member's_sign": {"agree": 5, "disagree": 0}, "on_each_pair's_order": {"agree": 8, "disagree": 0, "too_close_to_tell": 2}, "mean_difference": 0.218, "mean_absolute_difference_as_percent_of_the_mean_size": 25.7, "mean_absolute_difference_in_changes_between_members_as_percent_of_their_mean_size": 25.3}}}]}